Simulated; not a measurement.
{"material": "P6₃/mmc AlTi₄N₃(0001) on C2/c MgGeO₃(110)", "family": "metals on semiconductors and insulators", "design": {"substrate": "MgGeO3", "film": "AlTi4N3", "fit": 1}, "method": "One abrupt interface between two stoichiometric slabs in vacuum, at 0 K, with the film strained to the substrate. Indices are on the axes of each space group's standard setting. Each crystal was relaxed beforehand in r²SCAN+rVV10 in VASP. The learned potential PET-MAD ranked its faces and endings, and with D3 chose the arrangement, and but for magnetic metals and some other magnets set the film's thinning and inner displacements and each slab's far face, which DFT holds as they are. r²SCAN+rVV10 in our DFT code (PAW, 480 eV, dipole correction) relaxed up to 6 Å on each side of the interface, and the same atoms of each slab alone, for up to three pairs of endings. The values are those of the pair with the highest work of separation less the cost of its two cuts, which is the potential's less what the bare slabs gain in DFT. Band edges are those of the unstrained bulk crystals in HSE06, plus any spin–orbit shift from r²SCAN in VASP, lined up by the atoms' potentials in each slab's middle, and followed to the interface along any field there.", "check_against_measurements": {"summary": "The barriers were compared with published measurements on 249 pairs, whatever face was measured and with a pair's two barriers related by its measured gap, and were 0.45 eV off for electrons and 0.53 for holes (root mean square), with the largest misses on wide gaps. Their differences between two substrates under one metal beat predicting none, though for electrons only narrowly without the gaps of over 5 eV, but those between two metals on one substrate didn't: they were 0.44 eV off against 0.38, though 70% of those measured at 0.2 eV or more had the right sign. The works were compared with those of 62 pairs, mostly from liquid drops on ceramics or glass and then raised by 28% (the median by which the solid metals' calculated surface energies exceed their liquids' measured surface tensions), and were 0.76 J/m² too high on average, most of all on nitrides, SiC and diamond, and their differences were worse than predicting none (1.04 against 0.54 J/m²). The dipole is unchecked. Where two metals' barriers were calculated to differ by 0.65 eV or more, the measured difference was typically a third of that, so a ranking of metals is the calculation's, and may not hold in real contacts. The 25 electron barriers that were calculated at 0.6 eV or less, with 1.5 eV or more for holes, were 0.5 eV too low on average. About a fifth of the library was added after this comparison: most of its magnets, ordered alloys and semimetals, every crystal of over 24 atoms, and those with Pr, Nd or a noble gas. Eleven electron barriers with those metals, seven of them Cr's, were then 0.77 eV off, or 0.43 without Cr on BN, which was 2.2 eV too low. Three more were stopped unfinished.", "properties": {"electron barrier": {"bar": "missed, with an error in a change of substrate of 0.63 eV, against a bar of 0.40 and 1.31 for predicting no change", "least_change_taken_as_resolved": "0.65 eV"}, "hole barrier": {"bar": "missed, with an error in a change of substrate of 0.80 eV, against a bar of 0.40 and 1.71 for predicting no change", "least_change_taken_as_resolved": "0.8 eV"}}, "failed": {"a barrier's change between two metals on one substrate": "an error of 0.44 eV, against a bar of 0.40 and 0.38 for predicting no change", "work of separation": "an error in a change of 1.04 J/m², against a bar of 0.45 and 0.54 for predicting no change"}}, "known_limit": "Against measurements of liquid metals on crystals with a gap, this method's works of separation did worse than predicting no change. They are those of ideal, clean faces, and can be many times the measured ones, above all on diamond, SiC and nitrides.", "warnings": ["Nothing tests how far the two crystals would react in time, or whether this interface could be grown. Other faces, endings or oxygen contents can give very different values."], "caution": "Some of these results are doubtful; see the notes after them.", "substrate": {"formula": "MgGeO3", "space_group": "C2/c", "lattice_lengths_A": [9.559, 8.865, 5.145], "face": "(110)", "cells_in_the_ending": 1, "outer_planes_before_relaxing": "O, MgO at 0.6 Å, GeO at 1.2 Å, MgO at 1.6 Å", "on_the_relaxed_bare_face": "each element's outermost atom lies at a depth of 0.0 Å for O, 0.7 Å for Mg and 1.0 Å for Ge", "hse06_gap_eV": 4.59, "r2scan_rvv10_gap_without_spin_orbit_coupling_eV": 3.4, "spin_orbit_coupling_included": true, "bare_ionisation_energy_eV": 8.16, "bare_electron_affinity_eV": 3.58}, "film": {"formula": "AlTi4N3", "space_group": "P6_3/mmc", "lattice_lengths_A": [2.978, 2.978, 23.392], "face": "(0001)", "cells_in_the_ending": 1, "outer_planes_before_relaxing": "Ti, N at 1.2 Å, Ti at 2.4 Å", "on_the_relaxed_bare_face": "each element's outermost atom lies at a depth of 0.0 Å for Ti, 1.1 Å for N and 9.5 Å for Al", "note": "The lattice lengths are the unstrained crystal's, and the bare levels the strained film's.", "bare_work_function_eV": 4.91}, "fit": "9 cells of AlTi₄N₃(0001) on 2 of MgGeO₃(110), with [4-510] along [1-12], in 66.5 Å² and 192 atoms; the film is strained by +0.4% and −4.2% in the plane and +1.4% along its normal", "values": {"electron_barrier_eV": 1.11, "hole_barrier_eV": 3.48, "work_of_separation_J_per_m2": 3.14, "shortest_distance_across_A": 1.9, "interface_dipole_eV": 0.22}, "standard_errors": {}, "definitions": {"electron_barrier_eV": "The substrate's conduction edge less the Fermi level.", "hole_barrier_eV": "The Fermi level less the substrate's valence edge.", "work_of_separation_J_per_m2": "The energy to part the interface into two relaxed slabs, with the film still strained.", "shortest_distance_across_A": "The shortest distance between an atom of the substrate and one of the film.", "interface_dipole_eV": "How far joining raises the film's levels against the substrate's, from where a common vacuum level puts them."}, "search": ["the learned potential PET-MAD, with D3's dispersion, relaxed 32 placings of 2 pairs of endings, and has a work of separation of 3.52 J/m² for this one", "MgGeO₃ ends, before relaxing and in one cell of its face, in O, MgO at 0.6 Å, GeO at 1.2 Å, MgO at 1.6 Å", "AlTi₄N₃ ends, before relaxing and in one cell of its face, in Ti, N at 1.2 Å, Ti at 2.4 Å"], "other_endings": [], "bonding": "shortest distance across 1.90 Å (Ti–O, the film's atom first); contacts within 1.17 times their covalent radii and 0.7 Å of both atoms' shortest: Ti–O 19.6 per nm² at 1.90–2.51 Å, Ti–Ge 3.0 per nm² at 2.42–2.67 Å, Ti–Mg 1.5 per nm² at 2.78 Å", "structure": {"cell_A": [[4.278, 6.461, 0.0], [-6.012, 6.461, 0.0], [0.0, 0.0, 44.8]], "symbols": "O Mg O Ge O Mg O O Ge O O Ge O O Mg O Ge O Mg O O Mg O Ge O Mg O O Ge O O Ge O O Mg O Ge O Mg O O Mg O Ge O Mg O O Ge O O Ge O O Mg O Ge O Mg O O Mg O Ge O Mg O O Ge O O Ge O O Mg O Ge O Mg O O Mg O Ge O Mg O O Ge O O Ge O O Mg O Ge O Mg O O Mg O Ge O Mg O O Ge O O Ge O O Mg O Ge O Mg O Al Ti N Ti N Ti N Ti Al Ti N Ti N Ti N Ti Al Ti N Ti N Ti N Ti Al Ti N Ti N Ti N Ti Al Ti N Ti N Ti N Ti Al Ti N Ti N Ti N Ti Al Ti N Ti N Ti N Ti Al Ti N Ti N Ti N Ti Al Ti N Ti N Ti N Ti", "substrate_atoms": 120, "positions_from_the_learned_potential_A": [[3.57, 6.32, 7.28], [-2.28, 7.99, 7.94], [-3.03, 9.89, 7.91], [-2.36, 11.44, 8.3], [-4.0, 7.48, 8.64], [1.35, 2.86, 9.07], [0.24, 4.7, 8.89], [-1.26, 8.43, 9.57], [1.08, 6.11, 9.66], [2.77, 5.46, 9.86], [-3.72, 9.28, 10.88], [-2.02, 8.7, 11.07], [-4.78, 6.4, 11.2], [-0.29, 3.66, 11.75], [-2.2, 12.02, 11.82], [-2.13, 7.45, 12.27], [1.4, 3.4, 12.32], [2.15, 4.87, 12.74], [-3.89, 6.66, 13.03], [1.31, 2.1, 13.46], [-0.5, 5.88, 13.78], [-1.31, 7.77, 14.21], [-2.21, 9.57, 14.51], [-0.59, 4.58, 14.94], [-3.07, 6.98, 14.95], [-3.89, 8.86, 15.36], [1.11, 4.31, 15.5], [0.44, 1.5, 16.02], [1.98, 5.74, 16.18], [-2.33, 11.63, 16.42], [-2.87, 8.88, 17.28], [-1.17, 8.31, 17.52], [1.23, 6.09, 17.67], [0.57, 3.29, 18.19], [-0.45, 5.2, 18.33], [-1.27, 7.08, 18.74], [-3.75, 9.48, 18.75], [-3.0, 10.95, 19.18], [2.13, 6.28, 19.48], [-3.84, 8.18, 19.91], [0.37, 5.5, 20.23], [0.42, 0.93, 20.66], [-1.34, 9.19, 20.96], [0.28, 4.19, 21.37], [-2.22, 6.59, 21.4], [-3.01, 8.48, 21.9], [1.98, 3.92, 21.92], [-4.78, 7.69, 22.51], [2.87, 5.31, 22.59], [-0.61, 4.74, 22.85], [-2.05, 8.45, 23.73], [0.43, 1.6, 23.98], [2.14, 5.57, 24.13], [1.08, 3.08, 24.7], [0.31, 4.97, 24.68], [-5.45, 6.67, 25.04], [-3.65, 9.53, 26.02], [-0.17, 11.2, 26.78], [2.93, 6.6, 25.53], [-0.89, 8.35, 26.89], [-1.58, 6.32, 7.28], [-1.41, 1.53, 7.94], [-2.16, 3.43, 7.91], [-1.49, 4.98, 8.3], [1.15, 7.48, 8.64], [0.49, 9.32, 9.07], [-0.63, 11.16, 8.89], [-0.39, 1.97, 9.57], [-4.07, 6.11, 9.66], [-2.38, 5.46, 9.86], [1.43, 9.28, 10.88], [-1.16, 2.24, 11.07], [0.36, 6.4, 11.2], [-1.16, 10.12, 11.75], [-1.33, 5.56, 11.82], [3.02, 7.45, 12.27], [0.53, 9.87, 12.32], [-3.0, 4.87, 12.74], [1.26, 6.66, 13.03], [0.44, 8.56, 13.46], [-1.36, 12.34, 13.78], [-0.45, 1.31, 14.21], [-1.34, 3.11, 14.51], [-1.46, 11.04, 14.94], [2.08, 6.98, 14.95], [1.26, 8.86, 15.36], [0.25, 10.77, 15.5], [-0.42, 7.96, 16.02], [-3.16, 5.74, 16.18], [-1.46, 5.17, 16.42], [-2.01, 2.42, 17.28], [-0.31, 1.85, 17.52], [-3.91, 6.09, 17.67], [-0.3, 9.75, 18.19], [-1.31, 11.66, 18.33], [-0.4, 0.62, 18.74], [1.4, 9.48, 18.75], [-2.13, 4.49, 19.18], [-3.02, 6.28, 19.48], [1.31, 8.18, 19.91], [-4.77, 5.5, 20.23], [-0.45, 7.4, 20.66], [-0.5, 2.73, 20.99], [-0.58, 10.65, 21.37], [2.96, 6.59, 21.43], [2.1, 8.48, 21.83], [-3.17, 3.93, 21.95], [0.48, 7.58, 22.44], [-2.28, 5.35, 22.6], [-1.45, 11.23, 22.86], [-1.37, 1.92, 24.07], [-0.34, 8.08, 23.86], [-2.95, 5.65, 24.16], [0.46, 9.5, 24.57], [-0.4, 11.34, 24.7], [-0.42, 6.75, 25.02], [-2.22, 3.02, 25.51], [0.05, 4.88, 26.69], [-2.4, 7.18, 25.26], [-0.7, 1.81, 26.75], [-0.1, 5.04, 37.52], [-0.5, 6.69, 35.28], [-1.66, 5.48, 34.11], [-0.07, 4.99, 32.9], [-0.48, 6.65, 31.63], [-1.66, 5.44, 30.35], [-0.07, 4.94, 29.19], [-0.45, 6.55, 27.63], [1.91, 2.89, 37.52], [1.51, 4.53, 35.28], [0.34, 3.32, 34.11], [-4.08, 9.29, 32.9], [1.53, 4.5, 31.65], [0.37, 3.29, 30.41], [-4.06, 9.27, 29.21], [1.53, 4.53, 27.98], [-0.85, 2.17, 37.52], [-1.25, 3.81, 35.28], [-2.42, 2.61, 34.11], [-0.83, 2.12, 32.9], [-1.24, 3.78, 31.64], [-2.42, 2.6, 30.37], [-0.79, 2.1, 29.25], [-1.17, 3.69, 27.81], [-2.1, 7.2, 37.52], [-2.5, 8.84, 35.28], [-3.67, 7.63, 34.11], [-2.08, 7.14, 32.9], [-2.48, 8.8, 31.64], [-3.66, 7.57, 30.37], [-2.02, 7.07, 29.13], [-2.47, 8.68, 27.97], [-4.86, 6.48, 37.52], [0.75, 1.66, 35.28], [-0.42, 0.45, 34.11], [-4.84, 6.42, 32.9], [0.77, 1.62, 31.65], [3.9, 6.86, 30.39], [-4.83, 6.38, 29.12], [0.79, 1.65, 27.98], [2.67, 5.76, 37.52], [2.27, 7.4, 35.28], [1.1, 6.2, 34.11], [2.69, 5.71, 32.9], [2.28, 7.37, 31.64], [1.11, 6.17, 30.37], [2.71, 5.68, 29.2], [2.32, 7.41, 28.09], [-2.86, 4.32, 37.52], [-3.26, 5.97, 35.28], [-4.43, 4.76, 34.11], [-2.83, 4.27, 32.9], [-3.24, 5.93, 31.64], [-0.13, 11.18, 30.37], [-2.8, 4.21, 29.11], [-3.26, 5.83, 28.02], [-1.34, 10.07, 37.52], [-1.74, 11.71, 35.28], [-2.91, 10.5, 34.11], [-1.32, 10.01, 32.9], [-1.72, 11.67, 31.64], [-2.9, 10.48, 30.38], [-1.3, 9.96, 29.14], [-1.69, 11.58, 27.99], [0.66, 7.91, 37.52], [0.26, 9.56, 35.28], [-0.91, 8.35, 34.11], [0.69, 7.86, 32.9], [0.27, 9.52, 31.64], [-0.89, 8.3, 30.35], [0.68, 7.8, 29.14], [0.28, 9.46, 27.9]], "relaxed_positions_A": [[3.57, 6.32, 7.28], [-2.28, 7.99, 7.94], [-3.03, 9.89, 7.91], [-2.36, 11.44, 8.3], [-4.0, 7.48, 8.64], [1.35, 2.86, 9.07], [0.24, 4.7, 8.89], [-1.26, 8.43, 9.57], [1.08, 6.11, 9.66], [2.77, 5.46, 9.86], [-3.72, 9.28, 10.88], [-2.02, 8.7, 11.07], [-4.78, 6.4, 11.2], [-0.29, 3.66, 11.75], [-2.2, 12.02, 11.82], [-2.13, 7.45, 12.27], [1.4, 3.4, 12.32], [2.15, 4.87, 12.74], [-3.89, 6.66, 13.03], [1.31, 2.1, 13.46], [-0.5, 5.88, 13.78], [-1.31, 7.77, 14.21], [-2.21, 9.57, 14.51], [-0.59, 4.58, 14.94], [-3.07, 6.98, 14.95], [-3.89, 8.86, 15.36], [1.11, 4.31, 15.5], [0.44, 1.5, 16.02], [1.98, 5.74, 16.18], [-2.33, 11.63, 16.42], [-2.87, 8.88, 17.28], [-1.17, 8.31, 17.52], [1.23, 6.09, 17.67], [0.57, 3.29, 18.19], [-0.45, 5.2, 18.33], [-1.27, 7.08, 18.74], [-3.75, 9.48, 18.75], [-3.0, 10.95, 19.18], [2.13, 6.28, 19.48], [-3.84, 8.18, 19.91], [0.37, 5.5, 20.23], [0.42, 0.93, 20.66], [-1.34, 9.19, 20.94], [0.29, 4.19, 21.37], [-2.22, 6.57, 21.38], [-3.01, 8.48, 21.88], [1.98, 3.92, 21.91], [-4.78, 7.72, 22.51], [2.88, 5.31, 22.58], [-0.6, 4.74, 22.85], [-2.08, 8.4, 23.68], [0.48, 1.65, 24.0], [2.13, 5.61, 24.1], [1.15, 3.15, 24.69], [0.3, 5.01, 24.68], [-5.42, 6.7, 25.05], [-3.52, 9.65, 25.96], [-0.03, 11.37, 26.82], [2.97, 6.56, 25.5], [-0.71, 8.52, 26.96], [-1.58, 6.32, 7.28], [-1.41, 1.53, 7.94], [-2.16, 3.43, 7.91], [-1.49, 4.98, 8.3], [1.15, 7.48, 8.64], [0.49, 9.32, 9.07], [-0.63, 11.16, 8.89], [-0.39, 1.97, 9.57], [-4.07, 6.11, 9.66], [-2.38, 5.46, 9.86], [1.43, 9.28, 10.88], [-1.16, 2.24, 11.07], [0.36, 6.4, 11.2], [-1.16, 10.12, 11.75], [-1.33, 5.56, 11.82], [3.02, 7.45, 12.27], [0.53, 9.87, 12.32], [-3.0, 4.87, 12.74], [1.26, 6.66, 13.03], [0.44, 8.56, 13.46], [-1.36, 12.34, 13.78], [-0.45, 1.31, 14.21], [-1.34, 3.11, 14.51], [-1.46, 11.04, 14.94], [2.08, 6.98, 14.95], [1.26, 8.86, 15.36], [0.25, 10.77, 15.5], [-0.42, 7.96, 16.02], [-3.16, 5.74, 16.18], [-1.46, 5.17, 16.42], [-2.01, 2.42, 17.28], [-0.31, 1.85, 17.52], [-3.91, 6.09, 17.67], [-0.3, 9.75, 18.19], [-1.31, 11.66, 18.33], [-0.4, 0.62, 18.74], [1.4, 9.48, 18.75], [-2.13, 4.49, 19.18], [-3.02, 6.28, 19.48], [1.31, 8.18, 19.91], [-4.77, 5.5, 20.23], [-0.45, 7.4, 20.66], [-0.5, 2.73, 20.97], [-0.59, 10.65, 21.38], [2.96, 6.59, 21.42], [2.11, 8.47, 21.86], [-3.17, 3.92, 21.93], [0.47, 7.56, 22.45], [-2.28, 5.34, 22.58], [-1.44, 11.23, 22.87], [-1.3, 1.99, 24.06], [-0.36, 8.08, 23.86], [-2.94, 5.64, 24.13], [0.45, 9.48, 24.58], [-0.34, 11.33, 24.75], [-0.46, 6.78, 25.08], [-2.3, 2.64, 25.68], [0.19, 4.99, 26.71], [-2.45, 7.16, 25.23], [-0.47, 2.19, 26.8], [0.08, 5.23, 37.54], [-0.32, 6.87, 35.3], [-1.48, 5.66, 34.13], [0.11, 5.17, 32.92], [-0.31, 6.85, 31.64], [-1.48, 5.63, 30.35], [0.11, 5.15, 29.21], [-0.3, 6.72, 27.58], [2.09, 3.07, 37.54], [1.69, 4.72, 35.3], [0.52, 3.51, 34.13], [-3.9, 9.48, 32.92], [1.7, 4.69, 31.66], [0.54, 3.48, 30.4], [-3.89, 9.46, 29.21], [1.72, 4.7, 28.02], [-0.68, 2.35, 37.54], [-1.08, 4.0, 35.3], [-2.24, 2.79, 34.13], [-0.65, 2.3, 32.92], [-1.06, 3.98, 31.66], [-2.24, 2.82, 30.4], [-0.63, 2.28, 29.28], [-0.98, 3.89, 27.89], [-1.92, 7.38, 37.54], [-2.32, 9.02, 35.3], [-3.49, 7.82, 34.13], [-1.9, 7.32, 32.92], [-2.31, 8.99, 31.64], [-3.52, 7.78, 30.39], [-1.86, 7.28, 29.13], [-2.35, 8.86, 27.92], [-4.68, 6.66, 37.54], [0.93, 1.84, 35.3], [-0.24, 0.64, 34.13], [-4.66, 6.61, 32.92], [0.94, 1.81, 31.68], [4.06, 7.03, 30.4], [-4.67, 6.59, 29.13], [0.94, 1.82, 28.03], [2.84, 5.94, 37.54], [2.45, 7.59, 35.3], [1.28, 6.38, 34.13], [2.87, 5.89, 32.92], [2.45, 7.56, 31.66], [1.29, 6.4, 30.36], [2.87, 5.88, 29.19], [2.49, 7.59, 28.05], [-2.68, 4.51, 37.54], [-3.08, 6.15, 35.3], [-4.25, 4.94, 34.13], [-2.65, 4.45, 32.92], [-3.06, 6.11, 31.66], [0.03, 11.39, 30.38], [-2.62, 4.41, 29.13], [-3.08, 6.04, 28.07], [-1.16, 10.25, 37.54], [-1.56, 11.89, 35.3], [-2.73, 10.69, 34.13], [-1.14, 10.2, 32.92], [-1.55, 11.85, 31.67], [-2.73, 10.66, 30.4], [-1.14, 10.15, 29.14], [-1.51, 11.8, 28.02], [0.84, 8.1, 37.54], [0.44, 9.74, 35.3], [-0.73, 8.53, 34.13], [0.87, 8.04, 32.92], [0.45, 9.7, 31.64], [-0.72, 8.49, 30.34], [0.86, 7.99, 29.13], [0.49, 9.68, 27.93]], "largest_force_eV_per_A": 0.087}, "notes_on_the_results": {"warnings": ["The joined cell has rearranged, moving an atom of O in MgGeO₃ by 2.5 Å, and another search could end elsewhere.", "The crystals have begun to react or mix, and the values include that. These atoms have lost at least half of their shortest bonds to their own crystal, and are bonded to the other: 1 Ge of MgGeO₃ (from O to Ti) and 3 O of MgGeO₃ (from Ge to Ti)."]}, "run_times": ["structure search with the learned potential PET-MAD and D3 (192 atoms): 685 s on 16 vCPUs (AMD EPYC).", "r²SCAN+rVV10 potentials and edges of a bulk crystal in our DFT code (20 atoms): 7 s on 16 vCPUs (AMD EPYC).", "HSE06 band edges of a bulk crystal in our DFT code (20 atoms): 10 s on 16 vCPUs (AMD EPYC).", "r²SCAN+rVV10 relaxation of a slab in our DFT code, 3 runs (72 to 192 atoms): 64 to 1,057 s each on 16 vCPUs (AMD EPYC).", "r²SCAN+rVV10 single point of a slab in our DFT code, 3 runs (72 to 192 atoms): 59 to 367 s each on 16 vCPUs (AMD EPYC, Intel Xeon)."]}